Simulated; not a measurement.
{"formula": "Ca2PdF6", "space_group": "Cmce", "property": "phonon spectrum", "method": {"name": "harmonic phonons by finite displacements in r²SCAN", "program": "The DFT code for the forces and phonopy 4.13 for the interpolation, with our own scripts for the force constants and sums", "known_error": "In our tests of r²SCAN on insulators without moments, the highest optical frequency at Γ, without any longitudinal shift, was typically 1.3% from the measured one (91 crystals) and the entropy at 298 K 1.2% (62), with nine in ten within about 6 and 4%, but one soft polar mode was 30% too low."}, "notes": ["The force constants are from frozen waves at 6 distinct wavevectors, on a superlattice that is at least 10 Å across.", "The LO–TO splitting is from Born charges and ε∞ found by perturbation theory with r²SCAN.", "The optical frequencies at Γ are without the shift of the longitudinal modes.", "The sums over the modes are given whether or not the crystal survives to each temperature, and leave out anharmonicity and thermal expansion.", "An instability between the calculated wavevectors could be missed, as could a weak one to a uniform strain.", "The Debye temperature is that of a Debye spectrum with the same mean frequency, and can lie far from the usual one, which rests on the sound waves.", "The dispersion's lines are in the reciprocal axes of the conventional cell, and run from Γ up to the wave that doubles the primitive cell. A point with * is interpolated, which is least sure for the lowest branches, and can make a real mode imaginary. At ζ = 0 the longitudinal modes have their shift for that direction.", "Wavevectors q are in the reciprocal axes of the conventional cell.", "The remaining notes are on the crystal's structure and ground state.", "In our tests on compounds of Rh, Ir, Pd, Pt or Au with oxygen or a halogen, the gap in r²SCAN was typically 30 to 50% narrower than HSE06's, which may itself be too wide."], "values": {"has_imaginary_modes": false, "highest_frequency_cm-1": 576, "optical_frequencies_at_gamma_cm-1": [102, 106, 113, 114, 128, 128, 130, 161, 161, 164, 169, 170, 176, 182, 197, 204, 209, 214, 216, 219, 223, 228, 238, 239, 241, 251, 254, 255, 257, 269, 279, 281, 292, 296, 299, 304, 312, 312, 332, 333, 344, 369, 377, 431, 437, 497, 501, 503, 511, 519, 538], "highest_longitudinal_frequency_at_gamma_cm-1": 576, "frequencies_at_zone_boundary_cm-1": {"q = (1, 0, 0)": [56, 57, 64, 68, 109, 113, 120, 121, 124, 127, 142, 164, 173, 174, 174, 179, 182, 184, 196, 206, 214, 215, 217, 225, 235, 238, 241, 242, 251, 253, 261, 269, 271, 277, 282, 294, 295, 296, 302, 311, 313, 334, 349, 368, 377, 430, 436, 445, 500, 501, 503, 509, 520, 576], "q = (0, 0, 1/2)": [82, 82, 85, 85, 107, 107, 135, 135, 143, 143, 150, 150, 182, 182, 192, 192, 199, 199, 211, 211, 219, 219, 220, 220, 240, 240, 241, 241, 249, 249, 260, 260, 268, 268, 282, 282, 292, 292, 303, 303, 318, 318, 350, 350, 394, 394, 440, 440, 504, 504, 510, 510, 528, 528], "q = (1/2, 1/2, 1/2)": [88, 88, 106, 106, 112, 112, 117, 117, 124, 124, 140, 140, 171, 171, 182, 182, 216, 216, 230, 230, 234, 234, 242, 242, 243, 243, 252, 252, 253, 253, 269, 269, 275, 275, 286, 286, 294, 294, 306, 306, 311, 311, 349, 349, 351, 351, 449, 449, 503, 503, 511, 511, 514, 514], "q = (1/2, 1/2, 0)": [88, 88, 90, 90, 107, 107, 127, 127, 132, 132, 145, 145, 186, 186, 187, 187, 205, 205, 208, 208, 218, 218, 228, 228, 241, 241, 248, 248, 255, 255, 262, 262, 267, 267, 278, 278, 288, 288, 303, 303, 320, 320, 359, 359, 376, 376, 443, 443, 502, 502, 514, 514, 526, 526], "q = (1, 0, 1/2)": [93, 93, 97, 97, 101, 101, 122, 122, 130, 130, 141, 141, 190, 190, 195, 195, 204, 204, 214, 214, 222, 222, 229, 229, 242, 242, 243, 243, 254, 254, 259, 259, 259, 259, 264, 264, 294, 294, 308, 308, 328, 328, 356, 356, 369, 369, 443, 443, 502, 502, 519, 519, 522, 522]}, "dispersion_cm-1": {"(ζ, 0, 0)": {"ζ = 0": [0, 0, 0, 102, 106, 113, 114, 128, 128, 130, 161, 164, 164, 169, 170, 176, 182, 197, 209, 214, 216, 219, 223, 224, 228, 238, 239, 246, 251, 254, 255, 257, 269, 279, 281, 292, 296, 299, 304, 312, 312, 333, 344, 369, 377, 431, 437, 446, 497, 501, 503, 511, 519, 576], "ζ = 1/2*": [30, 31, 65, 87, 90, 116, 119, 122, 126, 126, 161, 171, 171, 171, 172, 175, 181, 185, 201, 209, 214, 216, 224, 228, 229, 234, 238, 245, 254, 255, 257, 265, 269, 278, 281, 293, 295, 297, 307, 308, 313, 334, 346, 368, 377, 433, 434, 446, 498, 502, 502, 510, 519, 576], "ζ = 1": [56, 57, 64, 68, 109, 113, 120, 121, 124, 127, 142, 164, 173, 174, 174, 179, 182, 184, 196, 206, 214, 215, 217, 225, 235, 238, 241, 242, 251, 253, 261, 269, 271, 277, 282, 294, 295, 296, 302, 311, 313, 334, 349, 368, 377, 430, 436, 445, 500, 501, 503, 509, 520, 576]}, "(0, ζ, 0)": {"ζ = 0": [0, 0, 0, 102, 106, 114, 117, 128, 128, 130, 161, 161, 164, 169, 170, 176, 182, 197, 204, 209, 214, 216, 221, 223, 228, 238, 241, 251, 254, 255, 257, 258, 269, 279, 281, 292, 296, 304, 312, 312, 332, 333, 344, 369, 377, 395, 431, 437, 497, 503, 511, 519, 538, 540], "ζ = 1/2*": [83, 85, 94, 96, 107, 108, 120, 125, 134, 135, 144, 147, 181, 185, 190, 194, 202, 203, 209, 212, 214, 220, 228, 231, 236, 239, 247, 250, 253, 259, 259, 261, 269, 269, 275, 281, 285, 292, 299, 305, 314, 329, 358, 361, 363, 385, 440, 445, 502, 504, 511, 518, 525, 526], "ζ = 1": [56, 57, 64, 68, 109, 113, 120, 121, 124, 127, 142, 164, 173, 174, 174, 179, 182, 184, 196, 206, 214, 215, 217, 225, 235, 238, 241, 242, 251, 253, 261, 269, 271, 277, 282, 294, 295, 296, 302, 311, 313, 334, 349, 368, 377, 430, 436, 445, 500, 501, 503, 509, 520, 576]}, "(0, 0, ζ)": {"ζ = 0": [0, 0, 0, 102, 108, 113, 114, 128, 128, 130, 161, 161, 164, 169, 170, 176, 182, 204, 206, 209, 216, 216, 219, 223, 238, 239, 241, 243, 251, 254, 255, 257, 269, 279, 281, 292, 299, 300, 304, 312, 332, 333, 344, 369, 377, 401, 431, 437, 497, 501, 511, 519, 538, 542], "ζ = 1/4*": [44, 45, 75, 104, 112, 116, 126, 126, 131, 135, 152, 160, 164, 171, 181, 186, 191, 208, 210, 211, 212, 219, 223, 223, 224, 236, 248, 250, 251, 254, 256, 264, 271, 272, 274, 283, 290, 304, 304, 306, 324, 334, 339, 363, 383, 400, 435, 440, 499, 501, 513, 517, 528, 538], "ζ = 1/2": [82, 82, 85, 85, 107, 107, 135, 135, 143, 143, 150, 150, 182, 182, 192, 192, 199, 199, 211, 211, 219, 219, 220, 220, 240, 240, 241, 241, 249, 249, 260, 260, 268, 268, 282, 282, 292, 292, 303, 303, 318, 318, 350, 350, 394, 394, 440, 440, 504, 504, 510, 510, 528, 528]}}, "density_of_states": {"bin_width_cm-1": 40, "percent_of_modes": [0, 2, 10, 9, 9, 16, 17, 11, 6, 4, 1, 3, 8, 3, 0]}, "mean_frequency_cm-1": 263, "mean_frequency_by_element_cm-1": {"Ca": 222, "Pd": 193, "F": 288}, "debye_temperature_of_the_mean_frequency_K": 504, "widest_gap_cm-1": 47, "branch_groups": [{"branches": 48, "range_cm-1": [0, 450], "kinetic_energy_percent": {"F": 65, "Ca": 25, "Pd": 11}}, {"branches": 6, "range_cm-1": [497, 576], "kinetic_energy_percent": {"F": 84, "Pd": 15}}], "zero_point_energy_meV_per_atom": 48.9, "vibrational_free_energy_meV_per_atom": {"50 K": 49, "100 K": 47, "200 K": 36, "298 K": 15, "600 K": -87, "1000 K": -281}, "vibrational_entropy_J_per_K_mol_atoms": {"50 K": 1.3, "100 K": 5.8, "200 K": 15.9, "298 K": 23.9, "600 K": 40.0, "1000 K": 52.4}, "isochoric_heat_capacity_J_per_K_mol_atoms": {"50 K": 3.3, "100 K": 10.3, "200 K": 18.4, "298 K": 21.5, "600 K": 24.0, "1000 K": 24.6}, "isochoric_specific_heat_at_298_K_J_per_g_K": 0.643, "mean_on_site_force_constant_N_per_m": {"Ca": 130, "Pd": 372, "F": 110}, "rms_displacement_along_one_axis_at_298_K_Å": {"Ca": 0.083, "Pd": 0.078, "F": 0.103}, "rms_displacement_along_one_axis_at_0_K_Å": {"Ca": 0.047, "Pd": 0.036, "F": 0.062}, "rms_displacement_by_axis_at_298_K_Å": {"Ca": {"a": 0.085, "b": 0.083, "c": 0.083}, "Pd": {"a": 0.069, "b": 0.082, "c": 0.082}, "F": {"a": 0.101, "b": 0.103, "c": 0.104}}}, "structure": {"cell": {"a": 16.101, "b": 5.49, "c": 5.481}, "sites": [["Ca", "8d", 0.3332, 0, 0], ["Pd", "4a", 0, 0, 0], ["F", "8e", 0.25, 0.2357, 0.25], ["F", "16g", 0.0902, 0.1743, 0.8245]], "relaxed_in": "r²SCAN", "starting_structure": "a guess, made by putting other elements into another crystal's structure, and relaxing or resizing it with learned potentials"}, "ground_state": {"method": "r²SCAN", "program": "dft", "energy_above_hull_meV_per_atom": 10, "magnetic_order": "none"}, "notes_on_the_results": {"notes": ["The zone's boundary is listed only where a wave doubles the cell. The softest mode there has 56% of its kinetic energy on Pd and 35% on F, and moves the atoms mostly along c."]}, "run_times": {"this_property": ["r²SCAN single point (18 atoms, 96 k-points): 17 s on 4 vCPUs (AMD EPYC).", "r²SCAN single point, 71 runs: from 7 s (18 atoms, 96 k-points) to 29 s (36 atoms, 48 k-points) on 16 vCPUs (AMD EPYC), summing to 24 min.", "r²SCAN DFPT permittivity and Born charges with their ground state (18 atoms, 75 k-points, further k-points of its own for the field's response): 16 s on 16 vCPUs (AMD EPYC).", "phonopy, phonon spectrum and thermal properties from given force constants (18 atoms): 11 s on 4 vCPUs (Intel Xeon).", "phonopy, phonon density of states from given force constants (18 atoms): 4 s on 4 vCPUs (Intel Xeon).", "phonopy, phonon dispersion from given force constants (18 atoms): 2 s on 4 vCPUs (Intel Xeon).", "Together these used 6.5 vCPU-hours."]}}